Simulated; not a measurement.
{"material": "amorphous La₅₁Al₃₇Si₁₂ oxide", "family": "silicate, aluminate and oxynitride glasses", "design": {"Al": 37, "Mg": 0, "Sr": 0, "La": 51, "Y": 0, "Sc": 0, "Ta": 0, "Ti": 0, "nitrogen": 0}, "nominal_atomic_percent": {"La": 19.92, "Al": 14.45, "Si": 4.69, "O": 60.94}, "method": "One small cell of this glass, which a learned potential quenched from the melt. r²SCAN in the DFT code relaxed the atoms without spin, in a cell whose volume the potential had set, and HSE06 was run on the result. A gap lies between a cell's highest filled and lowest empty levels at Γ, so tail and defect states count. The formation energy is from the elements' crystals and O₂ and N₂ molecules, with no correction. The quench is many orders of magnitude faster than any real melt's, and the glass has no hydrogen or pores, so a deposited film may be denser or lighter. This composition may crystallise or unmix when it is really melted.", "check_against_measurements": "None of these values has been checked against measurements.", "atoms_in_the_cell": {"Al": 11, "La": 17, "O": 50, "Si": 4}, "shows_crystalline_order": false, "formation_energy_ev_per_atom": -3.42, "r2scan_gap_ev": 3.797, "hse06_gap_ev": 4.78, "relaxation": {"converged": true, "steps": 8, "energy_change_ev": -0.113, "largest_force_left_ev_per_angstrom": 0.033}, "structure_from_the_learned_potential": {"cubic_cell_side_angstrom": 10.699, "positions_angstrom": {"Al": [[2.907, 7.596, 9.956], [1.737, 5.249, 5.487], [5.021, 1.925, 1.88], [4.202, 3.285, 6.738], [9.185, 2.231, 10.07], [8.411, 6.662, 1.794], [8.195, 1.5, 2.522], [4.189, 6.162, 7.439], [8.512, 5.463, 9.585], [0.435, 5.809, 0.093], [0.933, 9.71, 9.026]], "La": [[5.528, 8.31, 2.261], [4.712, 4.256, 10.426], [6.012, 0.596, 4.82], [9.843, 4.452, 3.749], [3.444, 8.287, 5.235], [6.12, 4.764, 3.333], [0.052, 7.15, 7.398], [4.517, 0.563, 8.958], [7.417, 4.069, 7.241], [6.088, 7.608, 9.452], [9.858, 0.018, 4.872], [2.834, 5.989, 2.464], [8.981, 9.739, 10.587], [1.291, 3.392, 8.221], [2.115, 10.127, 1.781], [7.233, 7.498, 5.488], [2.741, 2.418, 4.052]], "O": [[7.985, 10.664, 3.396], [10.023, 9.081, 8.644], [7.24, 7.092, 3.197], [0.38, 9.315, 3.287], [1.286, 9.422, 6.144], [9.409, 6.283, 0.179], [0.58, 4.451, 1.288], [1.244, 1.277, 5.68], [6.737, 5.369, 9.733], [5.056, 1.771, 0.135], [8.825, 1.014, 8.811], [9.611, 8.111, 5.126], [4.186, 0.688, 2.838], [1.667, 4.456, 3.873], [8.46, 6.293, 7.989], [0.542, 5.415, 9.085], [9.979, 6.927, 2.714], [8.787, 3.733, 9.272], [0.223, 2.387, 10.286], [1.936, 8.319, 8.717], [3.616, 0.028, 6.304], [5.311, 7.475, 7.094], [1.26, 6.973, 4.456], [3.901, 6.318, 9.188], [5.126, 4.669, 7.311], [4.915, 2.678, 5.258], [8.158, 4.915, 2.187], [6.471, 1.602, 7.635], [4.123, 8.838, 10.461], [6.568, 2.18, 2.715], [8.638, 1.371, 0.811], [0.676, 10.032, 0.036], [7.982, 10.563, 6.418], [1.785, 6.909, 0.467], [0.13, 4.971, 6.17], [1.722, 0.397, 8.198], [3.726, 2.54, 8.249], [2.436, 3.599, 10.454], [6.866, 9.975, 8.87], [4.249, 3.515, 2.213], [4.503, 6.327, 4.134], [3.21, 8.416, 2.833], [4.902, 6.178, 1.269], [7.636, 4.997, 5.221], [9.403, 2.211, 3.619], [2.609, 3.79, 6.195], [2.691, 6.356, 6.553], [5.644, 9.057, 4.582], [7.551, 8.021, 0.733], [1.617, 1.95, 1.863]], "Si": [[7.587, 0.419, 7.907], [1.996, 0.12, 6.576], [10.67, 7.836, 3.884], [1.242, 3.035, 0.716]]}}, "structure_relaxed_by_dft": {"cubic_cell_side_angstrom": 10.699, "positions_angstrom": {"Al": [[2.89, 7.609, 9.95], [1.755, 5.209, 5.507], [5.018, 1.914, 1.896], [4.231, 3.303, 6.728], [9.157, 2.221, 10.084], [8.398, 6.668, 1.786], [8.185, 1.484, 2.535], [4.183, 6.188, 7.448], [8.505, 5.459, 9.6], [0.44, 5.806, 0.084], [0.942, 9.707, 8.993]], "La": [[5.528, 8.331, 2.283], [4.707, 4.245, 10.432], [6.026, 0.611, 4.834], [9.837, 4.459, 3.721], [3.427, 8.296, 5.246], [6.105, 4.749, 3.348], [0.093, 7.118, 7.373], [4.52, 0.572, 8.952], [7.431, 4.137, 7.222], [6.065, 7.623, 9.491], [9.862, 10.693, 4.881], [2.826, 6.014, 2.46], [9.034, 9.713, 10.602], [1.294, 3.379, 8.22], [2.151, 10.124, 1.761], [7.228, 7.538, 5.465], [2.745, 2.42, 4.05]], "O": [[7.974, 10.641, 3.397], [10.03, 9.073, 8.631], [7.226, 7.093, 3.2], [0.375, 9.309, 3.267], [1.275, 9.43, 6.138], [9.42, 6.3, 0.162], [0.572, 4.453, 1.287], [1.222, 1.278, 5.664], [6.73, 5.399, 9.744], [5.047, 1.72, 0.156], [8.839, 1.013, 8.798], [9.606, 8.107, 5.113], [4.184, 0.684, 2.86], [1.685, 4.452, 3.886], [8.481, 6.249, 7.977], [0.571, 5.405, 9.08], [9.962, 6.932, 2.711], [8.756, 3.726, 9.294], [0.196, 2.397, 10.292], [1.942, 8.314, 8.68], [3.597, 0.058, 6.271], [5.294, 7.505, 7.107], [1.23, 6.967, 4.469], [3.908, 6.333, 9.197], [5.133, 4.71, 7.276], [4.946, 2.715, 5.243], [8.15, 4.915, 2.155], [6.47, 1.556, 7.612], [4.064, 8.877, 10.492], [6.563, 2.158, 2.739], [8.606, 1.346, 0.816], [0.714, 10.032, 0.006], [7.995, 10.533, 6.432], [1.779, 6.917, 0.455], [0.163, 4.919, 6.218], [1.734, 0.406, 8.175], [3.782, 2.587, 8.264], [2.429, 3.558, 10.457], [6.881, 9.961, 8.89], [4.268, 3.519, 2.192], [4.489, 6.315, 4.146], [3.209, 8.43, 2.839], [4.887, 6.188, 1.242], [7.704, 5.021, 5.203], [9.363, 2.207, 3.659], [2.629, 3.768, 6.208], [2.67, 6.353, 6.573], [5.63, 9.065, 4.596], [7.562, 8.024, 0.736], [1.598, 1.962, 1.875]], "Si": [[7.594, 0.393, 7.918], [1.984, 0.128, 6.553], [10.665, 7.833, 3.873], [1.222, 3.032, 0.718]]}}, "run_times": ["a learned potential's quench at 7 K/ps in LAMMPS, 4 melts to a run, 4 runs (399 to 402 atoms): 2,595 to 2,689 s each on 4 vCPUs (AMD EPYC).", "a learned potential's quench of 6 small cells in LAMMPS (82 atoms): 190 s on 4 vCPUs (AMD EPYC).", "r²SCAN relaxation, 6 runs (79 to 82 atoms): 31 to 164 s each on 16 vCPUs (AMD EPYC, Intel Xeon).", "r²SCAN single point, 6 runs (79 to 82 atoms): 7 to 15 s each on 16 vCPUs (AMD EPYC, Intel Xeon).", "HSE06 single point, 6 runs (79 to 82 atoms): 15 to 60 s each on 16 vCPUs (AMD EPYC, Intel Xeon)."]}